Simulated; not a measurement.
{"title": "Re dissolved in ordered Ti₂CN", "series": ["Guests in ordered Ti₂CN, between the sites", "Guests in ordered Ti₂CN, on the Ti site", "Re in conducting nitrides, between the sites", "Re in conducting nitrides, on a metal's site"], "method": "Plane-wave PAW DFT in our DFT code, in a neutral periodic cell of the ideal crystal, of fixed size, at 0 K, with no zero-point energy or spin–orbit coupling. The learned potential PET-OMat-S 1.0 proposed starting structures, and gives none of the values. r²SCAN relaxed them with quicker settings: a 2×2×2 k-mesh, a smearing of 0.2 eV, coarser grids, larger cores for a host's late metals, and plane waves that fade out around 390 eV. r²SCAN's energies are single points at those structures, on a 6×6×6 mesh (interpolated from a coarser one) with that cutoff at 510 eV and a search for lower electronic and magnetic states, and are extrapolated from a smearing of 0.1 eV to none. PBEsol, RPBE and optB86b-vdW gave single points on the coarse mesh, with spin only where r²SCAN has moments and with those structures stretched to each one's own lattice, and take r²SCAN's correction for the mesh.", "definitions": "A solution energy is that of putting one guest atom in the crystal, and is positive where that costs energy. The guest comes from hexagonal close-packed Re. A removed host atom joins its own pure element (hexagonal close-packed Ti; diamond; N₂ gas), so energies for different sites aren't for one equilibrium. A relaxation volume is by how much the defect would swell the crystal at a fixed shape (which the bulk modulus also assumes), from the cell's pressure. The strain energy is roughly what that swelling would take off the solution energy, and hasn't been taken off.", "known_errors": "These solution energies haven't been checked against measurements. In tests, a final mesh 1.6 times as dense moved 9 solution energies by 0.03 eV on average (0.9% of their size, and 0.06 eV at most). Cells of twice the size moved 15 solution energies by 0.05 eV on average (1.4% of their size, and 0.19 eV at most). VASP in our DFT code's place moved 9 solution energies by 0.01 eV on average (0.3% of their size, and 0.03 eV at most).", "host": {"name": "ordered Ti₂CN", "structure": "rock salt with C and N in the γ-LiFeO₂ order, as a model of the random alloy", "space_group": "I4_1/amd (141)", "r²SCAN lattice constants, Å": [4.272, 4.272, 8.582], "r²SCAN bulk modulus, GPa": 280, "supercell": "128 sites, at least 12.08 Å from their images", "formation energy, eV per atom": {"r²SCAN": -1.54, "PBEsol": -1.47, "RPBE": -1.24, "optB86b-vdW": -1.49}, "r²SCAN mean Bader charges, e": {"Ti": 1.83, "C": -1.9, "N": -1.76}}, "sites": {"on the Ti site": {"solution energy, eV": {"against pure Ti": {"r²SCAN": 3.62, "PBEsol": 3.38, "RPBE": 3.32, "optB86b-vdW": 3.44}}, "agreement": "r²SCAN, PBEsol, RPBE and optB86b-vdW put it from 3.32 to 3.62 eV, a spread of 8% of r²SCAN's value.", "in r²SCAN": {"guest's nearest atoms' distances, Å": {"C": [2.04, 2.15, 2.15], "N": [2.16, 2.16, 2.29]}, "guest's Bader charge, e": 1.34, "guest's Bader volume, Å³": 12.4, "guest's moment, μB": 0.0, "relaxation volume, Å³": 0.1, "those distances in the perfect crystal, Å": {"C": [2.12, 2.14, 2.14], "N": [2.14, 2.14, 2.17]}, "guest's distance from the site, Å": 0.13, "largest move of a host atom, Å": 0.05, "strain energy of the fixed cell, eV": 0.0, "atoms around the guest (x y z from it, Å)": "C 0.00 0.00 2.04; C 0.00 -2.14 -0.15; C 0.00 2.14 -0.15; N -2.15 0.00 -0.14; N 2.15 0.00 -0.14; N 0.00 0.00 -2.29; Ti 0.00 -2.14 1.97; Ti 0.00 2.15 1.97; Ti -2.14 0.00 2.01; Ti 2.14 0.00 2.01; Ti -2.13 -2.12 -0.17; Ti -2.13 2.12 -0.17; Ti 2.13 -2.12 -0.17; Ti 2.13 2.12 -0.17; Ti 0.00 -2.12 -2.28; Ti 0.00 2.12 -2.28; Ti -2.13 0.00 -2.34; Ti 2.14 0.00 -2.34"}}, "added, as an interstitial": {"solution energy, eV": {"r²SCAN": 10.18, "PBEsol": 10.02, "RPBE": 9.5, "optB86b-vdW": 9.92}, "agreement": "r²SCAN, PBEsol, RPBE and optB86b-vdW put it from 9.50 to 10.18 eV, a spread of 7% of r²SCAN's value.", "in r²SCAN": {"form": "The guest lies off the sites, 0.92 Å from the nearest. Empty or shared site: Ti (0.9 Å from the guest). An atom of Ti (2.1 Å from the guest) lies off the sites, 1.86 Å from an atom of N.", "guest's nearest atoms' distances, Å": {"C": [1.9, 2.16, 2.16], "N": [1.91], "Ti": [2.09, 2.4]}, "guest's Bader charge, e": 0.64, "guest's Bader volume, Å³": 12.7, "guest's moment, μB": 0.0, "relaxation volume, Å³": 25.1, "atoms around the guest (x y z from it, Å)": "C 0.00 0.70 -1.77; N 0.00 -1.76 0.75; Ti 0.00 1.49 1.46; C -1.95 0.66 0.66; C 1.95 0.66 0.66; Ti 0.00 -1.65 -1.74; Ti 2.13 0.68 -1.55; Ti -2.13 0.68 -1.55; Ti 2.15 -1.53 0.71; Ti -2.15 -1.53 0.71; N 2.14 -1.52 -1.55; N -2.14 -1.52 -1.55; N 0.00 0.59 3.11; N 0.00 3.14 0.60; Ti 0.00 2.82 -1.51; Ti 0.00 -1.49 2.86", "strain energy of the fixed cell, eV": 0.44}}}, "run_times": ["r²SCAN relaxation of the perfect supercell, in our DFT code (128 atoms): 63 s on 16 vCPUs (AMD EPYC).", "r²SCAN single points at the full cutoff, on the fine mesh with a search for lower electronic states, and on the coarse mesh, in our DFT code (128 atoms): 909 s on 16 vCPUs (AMD EPYC).", "single points in PBEsol, RPBE, optB86b-vdW, in our DFT code (128 atoms): 143 s on 8 vCPUs (AMD EPYC).", "relaxations of a reference crystal or molecule in each functional, in our DFT code, 10 runs (2 to 8 atoms): 5 to 119 s each on 8 vCPUs (AMD EPYC).", "a search for single sites' forms with the learned potential PET-OMat-S 1.0, which only proposes structures (128 atoms): 61 s on 4 vCPUs (AMD EPYC).", "r²SCAN relaxations of one site, in our DFT code (128 atoms): 229 s on 8 vCPUs (AMD EPYC 9755).", "r²SCAN single points at the full cutoff, on the fine mesh with a search for lower electronic states, and on the coarse mesh, in our DFT code, 7 runs (128 to 129 atoms): 39 to 54 s each on one H100.", "single points in PBEsol, RPBE, optB86b-vdW, in our DFT code, 2 runs (128 to 129 atoms): 13 to 38 s each on one H100.", "a search for forms and paths with the learned potential PET-OMat-S 1.0, which only proposes structures (129 atoms): 2,543 s on 8 vCPUs (AMD EPYC).", "a stretch of the search for the lowest path, which is many r²SCAN relaxations and elastic bands, in our DFT code (129 atoms): 197 s on one H100."]}